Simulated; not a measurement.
{"series": "Diffusion of Zn along grain boundaries of Rh (fcc)", "what_changes": "the boundary", "about": "These values are gathered from the members' own records, and the series may have further members that aren't given here. A pair of members is compared in the methods that have both. The methods disagree on it if two put it in opposite orders, each by more than any stated margin, and it's otherwise too close to tell if one is within that margin. Signs are counted likewise. A percentage is null where the mean size is within the margin. Agreement between methods doesn't show that they're right.", "quantities": [{"quantity": "activation energy in the easiest direction, in eV", "methods_and_checks": ["r²SCAN forms and saddles in the DFT code, from a learned potential's search, with the other methods as single points on those structures, scaled to their own lattices. They're at 0 K, with one defect in a small periodic cell. Each activation energy counts from the lowest state in its own cell, so a boundary that binds the mover can have a higher one than the crystal and still carry more. H, B, C, N and O were made to travel only as interstitials. This sort missed its lab check, of activation energies in metals. Differences between guests in one metal were off by 0.41 eV, or 148% of their measured size. Differences between metals' self-diffusion were off by 0.50 eV, or 54% of their measured size. Most guests' measurements are of the triple product, which includes segregation, and were compared with the route's top over the guest in the perfect crystal. The median of three of our higher-energy boundaries stood for a polycrystal. Each was taken in its easiest direction, though a real polycrystal needs the harder ones too."], "members": [{"member": "Σ3 (111)[1-10] symmetric tilt boundary", "r²SCAN": 3.17, "PBEsol": 3.5, "RPBE": 2.94}, {"member": "Σ11 (113)[1-10] symmetric tilt boundary", "r²SCAN": 2.33, "PBEsol": 2.59, "RPBE": 2.14}, {"member": "Σ3 (112)[1-10] symmetric tilt boundary", "r²SCAN": 2.43, "PBEsol": 2.64, "RPBE": 2.2}, {"member": "Σ9 (221)[1-10] symmetric tilt boundary", "r²SCAN": 1.94, "PBEsol": 2.06, "RPBE": 1.86}, {"member": "Σ5 (001) twist boundary", "r²SCAN": 1.77, "PBEsol": 1.9, "RPBE": 1.61}, {"member": "Σ9 (114)[1-10] symmetric tilt boundary", "r²SCAN": 2.5, "PBEsol": 2.78, "RPBE": 2.37}, {"member": "Σ7 (321)[-111] symmetric tilt boundary", "r²SCAN": 1.84, "PBEsol": 2.03, "RPBE": 1.66}, {"member": "Σ5 (210)[001] symmetric tilt boundary", "r²SCAN": 1.77, "PBEsol": 1.89, "RPBE": 1.63}, {"member": "Σ5 (310)[001] symmetric tilt boundary", "note": "For Zn as an interstitial, or on a site beside an interstitial Rh atom, at the boundary: its highest hop along [001] moves 7 atoms at once, by 9.6 Å in all, in a cell only 9.7 Å wide, so its barrier may depend on that width.", "r²SCAN": 1.39, "PBEsol": 1.48, "RPBE": 1.27}], "agreement": {"margin": 0.05, "all methods": {"on_each_member's_sign": {"agree": 9, "disagree": 0}, "on_each_pair's_order": {"agree": 31, "disagree": 0, "too_close_to_tell": 5}}, "PBEsol against r²SCAN": {"on_each_member's_sign": {"agree": 9, "disagree": 0}, "on_each_pair's_order": {"agree": 33, "disagree": 0, "too_close_to_tell": 3}, "mean_difference": 0.192, "mean_absolute_difference_as_percent_of_the_mean_size": 9.0, "mean_absolute_difference_in_changes_between_members_as_percent_of_their_mean_size": 16.2}, "RPBE against r²SCAN": {"on_each_member's_sign": {"agree": 9, "disagree": 0}, "on_each_pair's_order": {"agree": 33, "disagree": 0, "too_close_to_tell": 3}, "mean_difference": -0.162, "mean_absolute_difference_as_percent_of_the_mean_size": 7.6, "mean_absolute_difference_in_changes_between_members_as_percent_of_their_mean_size": 9.8}}}, {"quantity": "segregation energy of the lowest state, in eV (negative where it's bound)", "methods_and_checks": ["r²SCAN forms and saddles in the DFT code, from a learned potential's search, with the other methods as single points on those structures, scaled to their own lattices. They're at 0 K, with one defect in a small periodic cell. Each activation energy counts from the lowest state in its own cell, so a boundary that binds the mover can have a higher one than the crystal and still carry more. H, B, C, N and O were made to travel only as interstitials. This sort missed its lab check, of activation energies in metals. Differences between guests in one metal were off by 0.41 eV, or 148% of their measured size. Differences between metals' self-diffusion were off by 0.50 eV, or 54% of their measured size. Most guests' measurements are of the triple product, which includes segregation, and were compared with the route's top over the guest in the perfect crystal. The median of three of our higher-energy boundaries stood for a polycrystal. Each was taken in its easiest direction, though a real polycrystal needs the harder ones too."], "members": [{"member": "Σ3 (111)[1-10] symmetric tilt boundary", "r²SCAN": -0.1, "PBEsol": -0.11, "RPBE": -0.09}, {"member": "Σ11 (113)[1-10] symmetric tilt boundary", "r²SCAN": -0.13, "PBEsol": -0.15, "RPBE": -0.13}, {"member": "Σ3 (112)[1-10] symmetric tilt boundary", "r²SCAN": -0.11, "PBEsol": -0.13, "RPBE": -0.09}, {"member": "Σ9 (221)[1-10] symmetric tilt boundary", "r²SCAN": -0.1, "PBEsol": -0.12, "RPBE": -0.11}, {"member": "Σ5 (001) twist boundary", "r²SCAN": -0.21, "PBEsol": -0.26, "RPBE": -0.21}, {"member": "Σ9 (114)[1-10] symmetric tilt boundary", "r²SCAN": -0.27, "PBEsol": -0.28, "RPBE": -0.29}, {"member": "Σ7 (321)[-111] symmetric tilt boundary", "r²SCAN": -0.14, "PBEsol": -0.22, "RPBE": -0.14}, {"member": "Σ5 (210)[001] symmetric tilt boundary", "r²SCAN": -0.25, "PBEsol": -0.32, "RPBE": -0.24}, {"member": "Σ5 (310)[001] symmetric tilt boundary", "note": "For Zn as an interstitial, or on a site beside an interstitial Rh atom, at the boundary: its highest hop along [001] moves 7 atoms at once, by 9.6 Å in all, in a cell only 9.7 Å wide, so its barrier may depend on that width.", "r²SCAN": -0.14, "PBEsol": -0.2, "RPBE": -0.14}], "agreement": {"margin": 0.05, "all methods": {"on_each_member's_sign": {"agree": 9, "disagree": 0}, "on_each_pair's_order": {"agree": 17, "disagree": 0, "too_close_to_tell": 19}}, "PBEsol against r²SCAN": {"on_each_member's_sign": {"agree": 9, "disagree": 0}, "on_each_pair's_order": {"agree": 17, "disagree": 0, "too_close_to_tell": 19}, "mean_difference": -0.0378, "mean_absolute_difference_as_percent_of_the_mean_size": 23.4, "mean_absolute_difference_in_changes_between_members_as_percent_of_their_mean_size": 42.5}, "RPBE against r²SCAN": {"on_each_member's_sign": {"agree": 9, "disagree": 0}, "on_each_pair's_order": {"agree": 19, "disagree": 0, "too_close_to_tell": 17}, "mean_difference": 0.00111, "mean_absolute_difference_as_percent_of_the_mean_size": 4.8, "mean_absolute_difference_in_changes_between_members_as_percent_of_their_mean_size": 17.9}}}, {"quantity": "activation energy in the easiest direction less the perfect crystal's, in eV", "methods_and_checks": ["r²SCAN forms and saddles in the DFT code, from a learned potential's search, with the other methods as single points on those structures, scaled to their own lattices. They're at 0 K, with one defect in a small periodic cell. Each activation energy counts from the lowest state in its own cell, so a boundary that binds the mover can have a higher one than the crystal and still carry more. H, B, C, N and O were made to travel only as interstitials. This sort missed its lab check, of activation energies in metals. Differences between guests in one metal were off by 0.41 eV, or 148% of their measured size. Differences between metals' self-diffusion were off by 0.50 eV, or 54% of their measured size. Most guests' measurements are of the triple product, which includes segregation, and were compared with the route's top over the guest in the perfect crystal. The median of three of our higher-energy boundaries stood for a polycrystal. Each was taken in its easiest direction, though a real polycrystal needs the harder ones too."], "members": [{"member": "Σ3 (111)[1-10] symmetric tilt boundary", "r²SCAN": -0.31, "PBEsol": -0.31, "RPBE": -0.3}, {"member": "Σ11 (113)[1-10] symmetric tilt boundary", "r²SCAN": -1.15, "PBEsol": -1.22, "RPBE": -1.1}, {"member": "Σ3 (112)[1-10] symmetric tilt boundary", "r²SCAN": -1.05, "PBEsol": -1.17, "RPBE": -1.04}, {"member": "Σ9 (221)[1-10] symmetric tilt boundary", "r²SCAN": -1.54, "PBEsol": -1.76, "RPBE": -1.38}, {"member": "Σ5 (001) twist boundary", "r²SCAN": -1.71, "PBEsol": -1.91, "RPBE": -1.63}, {"member": "Σ9 (114)[1-10] symmetric tilt boundary", "r²SCAN": -0.98, "PBEsol": -1.03, "RPBE": -0.88}, {"member": "Σ7 (321)[-111] symmetric tilt boundary", "r²SCAN": -1.65, "PBEsol": -1.79, "RPBE": -1.58}, {"member": "Σ5 (210)[001] symmetric tilt boundary", "r²SCAN": -1.71, "PBEsol": -1.93, "RPBE": -1.61}, {"member": "Σ5 (310)[001] symmetric tilt boundary", "note": "For Zn as an interstitial, or on a site beside an interstitial Rh atom, at the boundary: its highest hop along [001] moves 7 atoms at once, by 9.6 Å in all, in a cell only 9.7 Å wide, so its barrier may depend on that width.", "r²SCAN": -2.09, "PBEsol": -2.34, "RPBE": -1.98}], "agreement": {"margin": 0.05, "all methods": {"on_each_member's_sign": {"agree": 9, "disagree": 0}, "on_each_pair's_order": {"agree": 31, "disagree": 0, "too_close_to_tell": 5}}, "PBEsol against r²SCAN": {"on_each_member's_sign": {"agree": 9, "disagree": 0}, "on_each_pair's_order": {"agree": 33, "disagree": 0, "too_close_to_tell": 3}, "mean_difference": -0.141, "mean_absolute_difference_as_percent_of_the_mean_size": 10.4, "mean_absolute_difference_in_changes_between_members_as_percent_of_their_mean_size": 17.0}, "RPBE against r²SCAN": {"on_each_member's_sign": {"agree": 9, "disagree": 0}, "on_each_pair's_order": {"agree": 33, "disagree": 0, "too_close_to_tell": 3}, "mean_difference": 0.0767, "mean_absolute_difference_as_percent_of_the_mean_size": 5.7, "mean_absolute_difference_in_changes_between_members_as_percent_of_their_mean_size": 9.3}}}, {"quantity": "activation energy of that mover's dilute flux in the easiest direction less the perfect crystal's, in eV (with the segregation energy counted)", "methods_and_checks": ["r²SCAN forms and saddles in the DFT code, from a learned potential's search, with the other methods as single points on those structures, scaled to their own lattices. They're at 0 K, with one defect in a small periodic cell. Each activation energy counts from the lowest state in its own cell, so a boundary that binds the mover can have a higher one than the crystal and still carry more. H, B, C, N and O were made to travel only as interstitials. This sort missed its lab check, of activation energies in metals. Differences between guests in one metal were off by 0.41 eV, or 148% of their measured size. Differences between metals' self-diffusion were off by 0.50 eV, or 54% of their measured size. Most guests' measurements are of the triple product, which includes segregation, and were compared with the route's top over the guest in the perfect crystal. The median of three of our higher-energy boundaries stood for a polycrystal. Each was taken in its easiest direction, though a real polycrystal needs the harder ones too."], "members": [{"member": "Σ3 (111)[1-10] symmetric tilt boundary", "r²SCAN": -0.4, "PBEsol": -0.42, "RPBE": -0.39}, {"member": "Σ11 (113)[1-10] symmetric tilt boundary", "r²SCAN": -1.28, "PBEsol": -1.37, "RPBE": -1.22}, {"member": "Σ3 (112)[1-10] symmetric tilt boundary", "r²SCAN": -1.16, "PBEsol": -1.3, "RPBE": -1.14}, {"member": "Σ9 (221)[1-10] symmetric tilt boundary", "r²SCAN": -1.64, "PBEsol": -1.88, "RPBE": -1.49}, {"member": "Σ5 (001) twist boundary", "r²SCAN": -1.92, "PBEsol": -2.17, "RPBE": -1.85}, {"member": "Σ9 (114)[1-10] symmetric tilt boundary", "r²SCAN": -1.25, "PBEsol": -1.31, "RPBE": -1.16}, {"member": "Σ7 (321)[-111] symmetric tilt boundary", "r²SCAN": -1.78, "PBEsol": -2.0, "RPBE": -1.72}, {"member": "Σ5 (210)[001] symmetric tilt boundary", "r²SCAN": -1.96, "PBEsol": -2.25, "RPBE": -1.85}, {"member": "Σ5 (310)[001] symmetric tilt boundary", "note": "For Zn as an interstitial, or on a site beside an interstitial Rh atom, at the boundary: its highest hop along [001] moves 7 atoms at once, by 9.6 Å in all, in a cell only 9.7 Å wide, so its barrier may depend on that width.", "r²SCAN": -2.23, "PBEsol": -2.54, "RPBE": -2.12}], "agreement": {"margin": 0.05, "all methods": {"on_each_member's_sign": {"agree": 9, "disagree": 0}, "on_each_pair's_order": {"agree": 33, "disagree": 0, "too_close_to_tell": 3}}, "PBEsol against r²SCAN": {"on_each_member's_sign": {"agree": 9, "disagree": 0}, "on_each_pair's_order": {"agree": 33, "disagree": 0, "too_close_to_tell": 3}, "mean_difference": -0.18, "mean_absolute_difference_as_percent_of_the_mean_size": 11.9, "mean_absolute_difference_in_changes_between_members_as_percent_of_their_mean_size": 19.6}, "RPBE against r²SCAN": {"on_each_member's_sign": {"agree": 9, "disagree": 0}, "on_each_pair's_order": {"agree": 33, "disagree": 0, "too_close_to_tell": 3}, "mean_difference": 0.0756, "mean_absolute_difference_as_percent_of_the_mean_size": 5.0, "mean_absolute_difference_in_changes_between_members_as_percent_of_their_mean_size": 8.3}}}]}